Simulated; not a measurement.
{"material": "I-42m Cu₂CdSiTe₄(110) on C2/m As₂Te₃(201)", "family": "junctions of semiconductors and insulators", "design": {"substrate": "As2Te3", "film": "Cu2CdSiTe4", "fit": 1}, "method": "One abrupt interface between two stoichiometric slabs in vacuum, at 0 K, with the film strained to the substrate. Indices are on the axes of each space group's standard setting. Each crystal was relaxed beforehand in r²SCAN+rVV10 in VASP. The learned potential PET-MAD ranked its faces and endings, and with D3 chose the arrangement, and but for magnetic metals and some other magnets set the film's thinning and inner displacements and each slab's far face, which DFT holds as they are. r²SCAN+rVV10 in our DFT code (PAW, 480 eV, dipole correction) relaxed up to 6 Å on each side of the interface, and the same atoms of each slab alone, for up to three pairs of endings. The values are those of the pair with the highest work of separation less the cost of its two cuts, which is the potential's less what the bare slabs gain in DFT. Band edges are those of the unstrained bulk crystals in HSE06, plus any spin–orbit shift from r²SCAN in VASP, lined up by the atoms' potentials in each slab's middle, and followed to the interface along any field there.", "check_against_measurements": {"summary": "The valence offsets were compared with published measurements on 103 pairs, whatever face was measured, and the conduction offsets on 40, many of them derived from measured gaps. They were 0.91 and 0.93 eV off (root mean square). Half of the valence offsets were within 0.38 eV, but 19 missed by over 1 eV, and the worst by 3.9 eV. Sorted afterwards, those with a face that is said to be made neutral by a partly filled plane, or with a warning of a field, did no better than predicting no change, and those with a gap of over 6 eV were about 1.2 eV off. The work and the dipole are unchecked. About a fifth of the library was added after this comparison: most of its magnets, ordered alloys and semimetals, every crystal of over 24 atoms, and those with Pr, Nd or a noble gas.", "properties": {"valence offset": {"bar": "missed, with a mean error in a change of 0.92 eV, against a bar of 0.35 and 1.76 for predicting no change", "least_change_taken_as_resolved": "0.95 eV"}, "conduction offset": {"bar": "missed, with a mean error in a change of 0.70 eV, against a bar of 0.35 and 1.42 for predicting no change", "least_change_taken_as_resolved": "0.95 eV"}}}, "known_limit": "Our DFT code often warns that a k-mesh, which is shifted off Γ, lacks the crystal's symmetry. For 107 bulk crystals with that warning, the HSE06 gaps were within 0.1 eV of VASP's. Its effect on the slabs is untested.", "warnings": ["Spin–orbit coupling may close or invert As₂Te₃'s gap, which these edges don't allow for, so they may be out by a few tenths of an eV.", "Nothing tests how far the two crystals would react in time, or whether this interface could be grown. Other faces, endings or oxygen contents can give very different values."], "caution": "Some of these results are doubtful; see the notes after them.", "substrate": {"formula": "As2Te3", "space_group": "C2/m", "lattice_lengths_A": [14.653, 4.022, 10.022], "face": "(201)", "cells_in_the_ending": 1, "outer_planes_before_relaxing": "Te, Te at 0.6 Å, AsTe at 1.3 Å, As at 1.9 Å", "on_the_relaxed_bare_face": "each element's outermost atom lies at a depth of 0.0 Å for Te and 1.4 Å for As", "hse06_gap_eV": 0.67, "r2scan_rvv10_gap_without_spin_orbit_coupling_eV": 0.57, "spin_orbit_coupling_included": true, "bare_ionisation_energy_eV": 4.98, "bare_electron_affinity_eV": 4.31}, "film": {"formula": "Cu2CdSiTe4", "space_group": "I-42m", "lattice_lengths_A": [6.119, 6.119, 11.788], "face": "(110)", "cells_in_the_ending": 1, "outer_planes_before_relaxing": "CuTe, CdSiTe₂ at 2.2 Å (the cut goes through a plane of Cu₂Te₂, and leaves it partly filled, with CuTe)", "on_the_relaxed_bare_face": "each element's outermost atom lies at a depth of 0.0 Å for Te, 0.8 Å for Cu, 2.1 Å for Si and 2.8 Å for Cd", "note": "The lattice lengths are the unstrained crystal's, and the bare levels the strained film's.", "hse06_gap_eV": 1.14, "r2scan_rvv10_gap_without_spin_orbit_coupling_eV": 0.75, "spin_orbit_coupling_included": true, "bare_ionisation_energy_eV": 5.29, "bare_electron_affinity_eV": 4.15}, "fit": "3 cells of Cu₂CdSiTe₄(110) on 3 of As₂Te₃(201), with [001] along [010], in 155.4 Å² and 264 atoms; the film is strained by +2.4% and −0.8% in the plane and −0.9% along its normal", "values": {"valence_offset_eV": 0.04, "conduction_offset_eV": 0.51, "work_of_separation_J_per_m2": 0.34, "shortest_distance_across_A": 2.48, "interface_dipole_eV": 0.35, "alignment": "between types I and II, as the two valence edges are nearly level"}, "standard_errors": {}, "definitions": {"valence_offset_eV": "The film's valence edge less the substrate's.", "conduction_offset_eV": "The film's conduction edge less the substrate's.", "work_of_separation_J_per_m2": "The energy to part the interface into two relaxed slabs, with the film still strained.", "shortest_distance_across_A": "The shortest distance between an atom of the substrate and one of the film.", "interface_dipole_eV": "How far joining raises the film's levels against the substrate's, from where a common vacuum level puts them."}, "search": ["the learned potential PET-MAD, with D3's dispersion, relaxed 32 placings, and has a work of separation of 0.32 J/m² for this one", "As₂Te₃ ends, before relaxing and in one cell of its face, in Te, Te at 0.6 Å, AsTe at 1.3 Å, As at 1.9 Å", "Cu₂CdSiTe₄ ends, before relaxing and in one cell of its face, in CuTe, CdSiTe₂ at 2.2 Å (the cut goes through a plane of Cu₂Te₂, and leaves it partly filled, with CuTe)"], "other_endings": [], "bonding": "shortest distance across 2.48 Å (Cu–As, the film's atom first); contacts within 1.17 times their covalent radii and 0.7 Å of both atoms' shortest: Cu–As 0.6 per nm² at 2.48 Å, Cu–Te 1.9 per nm² at 2.54–2.59 Å, Te–As 0.6 per nm² at 2.83 Å, Cd–Te 0.6 per nm² at 2.90 Å", "structure": {"cell_A": [[-12.065, 0.0, 0.0], [-6.032, -12.884, 0.0], [0.0, 0.0, 64.0]], "symbols": "Te Te As Te As As Te As Te Te Te Te As Te As As Te As Te Te Te Te As Te As As Te As Te Te Te Te As Te As As Te As Te Te Te Te As Te As As Te As Te Te Te Te As Te As As Te As Te Te Te Te As Te As As Te As Te Te Te Te As Te As As Te As Te Te Te Te As Te As As Te As Te Te Te Te As Te As As Te As Te Te Te Te As Te As As Te As Te Te Te Te As Te As As Te As Te Te Cu Te Cd Si Te Te Te Cu Cu Te Cd Si Te Te Te Cu Cu Te Cd Si Te Te Te Cu Cu Te Cd Si Te Te Te Cu Cu Te Cd Si Te Te Te Cu Cu Te Cd Si Te Te Te Cu Cu Te Cd Si Te Te Te Cu Cu Te Cd Si Te Te Te Cu Cu Te Cd Si Te Te Te Cu Cu Te Cd Si Te Te Te Cu Cu Te Cd Si Te Te Te Cu Cu Te Cd Si Te Te Te Cu Cu Te Cd Si Te Te Te Cu Cu Te Cd Si Te Te Te Cu Cu Te Cd Si Te Te Te Cu Cu Te Cd Si Te Te Te Cu Cu Te Cd Si Te Te Te Cu Cu Te Cd Si Te Te Te Cu", "substrate_atoms": 120, "positions_from_the_learned_potential_A": [[-14.07, -12.17, 7.76], [-12.06, -8.79, 8.32], [-12.05, -1.55, 9.07], [-14.08, -5.15, 9.02], [-12.07, -11.18, 9.61], [-14.08, -8.05, 10.2], [-2.0, -1.14, 10.81], [-12.06, -4.76, 10.81], [-14.07, -10.43, 11.5], [-12.06, -7.06, 12.09], [-2.01, -3.83, 13.41], [-12.06, -0.46, 14.05], [-14.08, -6.16, 14.65], [-12.06, -9.83, 14.8], [-12.06, -2.9, 15.33], [-12.06, -12.61, 15.9], [-12.06, -5.69, 16.44], [-14.08, -9.36, 16.59], [-2.01, -2.17, 17.18], [-14.08, -11.69, 17.83], [-12.06, -8.46, 19.09], [-14.08, -5.09, 19.74], [-12.06, -10.79, 20.33], [-12.06, -1.57, 20.48], [-14.08, -7.53, 21.01], [-12.06, -4.36, 21.59], [-14.08, -10.32, 22.12], [-2.01, -1.1, 22.27], [-12.06, -6.8, 22.86], [-2.01, -3.43, 23.51], [-12.07, -0.14, 24.62], [-12.01, -9.75, 25.25], [-12.04, -2.39, 25.97], [-14.19, -6.08, 26.28], [-12.1, -12.09, 26.64], [-14.15, -8.91, 27.15], [-2.08, -1.98, 27.74], [-12.16, -4.97, 27.6], [-14.13, -11.5, 28.44], [-11.73, -6.35, 29.82], [-10.05, -12.17, 7.76], [-8.04, -8.79, 8.32], [-8.03, -1.55, 9.07], [-10.06, -5.15, 9.02], [-8.04, -11.18, 9.61], [-10.06, -8.05, 10.2], [-10.04, -1.14, 10.81], [-8.04, -4.76, 10.81], [-10.05, -10.43, 11.5], [-8.04, -7.06, 12.09], [-10.05, -3.83, 13.41], [-8.04, -0.46, 14.05], [-10.05, -6.16, 14.65], [-8.04, -9.83, 14.8], [-8.04, -2.9, 15.33], [-8.04, -12.61, 15.9], [-8.04, -5.69, 16.44], [-10.05, -9.36, 16.59], [-10.05, -2.17, 17.18], [-10.05, -11.69, 17.83], [-8.04, -8.46, 19.09], [-10.05, -5.09, 19.74], [-8.04, -10.79, 20.33], [-8.04, -1.57, 20.48], [-10.05, -7.53, 21.01], [-8.04, -4.36, 21.59], [-10.05, -10.32, 22.12], [-10.05, -1.1, 22.27], [-8.04, -6.8, 22.86], [-10.05, -3.43, 23.51], [-8.06, -0.22, 24.78], [-8.26, -9.52, 25.56], [-8.03, -2.53, 26.09], [-10.08, -6.01, 26.22], [-8.14, -12.18, 26.69], [-10.17, -8.99, 27.32], [-10.01, -2.04, 27.85], [-8.35, -5.73, 28.28], [-10.04, -11.48, 28.53], [-8.14, -8.24, 29.22], [-6.03, -12.17, 7.76], [-16.08, -8.79, 8.32], [-4.01, -1.55, 9.07], [-6.04, -5.15, 9.02], [-16.09, -11.18, 9.61], [-6.04, -8.05, 10.2], [-6.02, -1.14, 10.81], [-4.02, -4.76, 10.81], [-6.03, -10.43, 11.5], [-4.02, -7.06, 12.09], [-6.03, -3.83, 13.41], [-4.02, -0.46, 14.05], [-6.03, -6.16, 14.65], [-16.09, -9.83, 14.8], [-4.02, -2.9, 15.33], [-16.09, -12.61, 15.9], [-4.02, -5.69, 16.44], [-6.03, -9.36, 16.59], [-6.03, -2.17, 17.18], [-6.03, -11.69, 17.83], [-4.02, -8.46, 19.09], [-6.03, -5.09, 19.74], [-16.09, -10.79, 20.33], [-4.02, -1.57, 20.48], [-6.03, -7.53, 21.01], [-4.02, -4.36, 21.59], [-6.03, -10.32, 22.12], [-6.03, -1.1, 22.27], [-4.02, -6.8, 22.86], [-6.03, -3.43, 23.51], [-4.05, -0.23, 24.75], [-16.0, -9.64, 25.39], [-4.1, -2.53, 26.04], [-6.14, -5.8, 26.7], [-16.01, -12.13, 26.6], [-6.25, -8.91, 27.37], [-6.08, -2.01, 27.89], [-4.15, -5.73, 28.51], [-6.12, -11.33, 28.55], [-15.91, -8.26, 29.19], [-7.39, -8.28, 55.39], [-5.84, -9.92, 56.24], [-10.16, -9.88, 53.45], [-4.6, -9.62, 54.13], [-9.04, -7.36, 53.85], [-8.84, -12.12, 54.29], [-6.14, -9.69, 52.07], [-7.75, -11.74, 52.0], [-7.5, -7.54, 51.8], [-12.27, -9.62, 51.66], [-4.59, -9.64, 49.72], [-10.62, -9.65, 49.71], [-9.0, -11.62, 49.71], [-9.0, -7.67, 49.72], [-12.24, -9.63, 47.74], [-7.61, -7.48, 47.57], [-7.6, -11.78, 47.57], [-6.21, -9.63, 47.4], [-10.62, -9.64, 45.43], [-4.59, -9.65, 45.43], [-9.0, -7.33, 45.42], [-9.0, -11.97, 45.43], [-6.21, -9.63, 43.45], [-7.61, -11.78, 43.28], [-7.6, -7.48, 43.28], [-12.24, -9.63, 43.11], [-4.59, -9.64, 41.14], [-10.62, -9.65, 41.14], [-9.0, -11.62, 41.14], [-9.0, -7.67, 41.14], [-12.24, -9.63, 39.17], [-7.61, -7.48, 38.99], [-7.6, -11.78, 38.99], [-6.21, -9.63, 38.82], [-10.62, -9.64, 36.85], [-4.59, -9.65, 36.85], [-9.0, -7.33, 36.85], [-9.0, -11.97, 36.85], [-6.21, -9.67, 34.88], [-7.58, -11.86, 34.7], [-7.62, -7.51, 34.69], [-12.25, -9.75, 34.62], [-10.83, -5.38, 32.4], [-10.67, -9.6, 32.62], [-8.93, -11.55, 32.53], [-9.1, -7.65, 32.63], [-12.3, -9.94, 30.79], [-13.7, -7.78, 30.52], [-13.42, -12.58, 55.39], [-5.84, -1.33, 56.24], [-10.16, -1.29, 53.45], [-4.6, -1.03, 54.13], [-15.07, -11.65, 53.85], [-8.84, -3.53, 54.29], [-6.14, -1.11, 52.07], [-7.75, -3.15, 52.0], [-13.53, -11.84, 51.8], [-12.27, -1.03, 51.66], [-4.59, -1.06, 49.72], [-10.62, -1.06, 49.71], [-9.0, -3.03, 49.71], [-15.04, -11.97, 49.72], [-12.24, -1.04, 47.74], [-13.64, -11.78, 47.57], [-7.6, -3.19, 47.57], [-6.21, -1.04, 47.4], [-10.62, -1.06, 45.43], [-4.59, -1.06, 45.43], [-15.03, -11.62, 45.42], [-9.0, -3.38, 45.43], [-6.21, -1.04, 43.45], [-7.61, -3.19, 43.28], [-13.64, -11.78, 43.28], [-12.24, -1.04, 43.11], [-4.59, -1.06, 41.14], [-10.62, -1.06, 41.14], [-9.0, -3.03, 41.14], [-15.04, -11.97, 41.14], [-12.24, -1.04, 39.17], [-13.64, -11.78, 38.99], [-7.6, -3.19, 38.99], [-6.21, -1.04, 38.82], [-10.62, -1.06, 36.85], [-4.59, -1.06, 36.85], [-15.03, -11.62, 36.85], [-9.0, -3.38, 36.85], [-6.21, -1.06, 34.85], [-7.65, -3.22, 34.63], [-13.82, -11.81, 34.55], [-12.17, -1.1, 34.55], [-16.14, -9.82, 33.08], [-10.64, -1.14, 32.49], [-9.01, -3.16, 32.4], [-14.94, -12.16, 32.25], [-12.31, -1.52, 30.69], [-7.39, -12.13, 30.63], [-13.42, -3.99, 55.39], [-11.87, -5.63, 56.24], [-4.13, -5.59, 53.45], [-10.64, -5.33, 54.13], [-3.0, -3.06, 53.85], [-14.87, -7.82, 54.29], [-12.18, -5.4, 52.07], [-13.78, -7.45, 52.0], [-13.53, -3.25, 51.8], [-6.24, -5.32, 51.66], [-10.62, -5.35, 49.72], [-4.59, -5.35, 49.71], [-15.03, -7.33, 49.71], [-2.97, -3.38, 49.72], [-6.21, -5.34, 47.74], [-1.58, -3.19, 47.57], [-13.64, -7.48, 47.57], [-12.24, -5.33, 47.4], [-4.59, -5.35, 45.43], [-10.62, -5.35, 45.43], [-2.97, -3.03, 45.42], [-15.04, -7.67, 45.43], [-12.24, -5.34, 43.45], [-13.64, -7.48, 43.28], [-1.57, -3.19, 43.28], [-6.21, -5.33, 43.11], [-10.62, -5.35, 41.14], [-4.59, -5.35, 41.14], [-15.03, -7.33, 41.14], [-2.97, -3.38, 41.14], [-6.21, -5.34, 39.17], [-1.58, -3.19, 38.99], [-13.64, -7.48, 38.99], [-12.24, -5.33, 38.82], [-4.59, -5.35, 36.85], [-10.62, -5.35, 36.85], [-2.97, -3.03, 36.85], [-15.04, -7.67, 36.85], [-12.26, -5.29, 34.88], [-13.47, -7.52, 34.82], [-1.71, -3.13, 34.58], [-6.21, -5.35, 34.58], [-4.0, -1.17, 33.15], [-4.49, -5.32, 32.7], [-14.94, -7.32, 32.74], [-2.78, -3.49, 32.25], [-6.02, -5.71, 30.74], [-7.99, -4.2, 30.26]], "relaxed_positions_A": [[-14.07, -12.17, 7.76], [-12.06, -8.79, 8.32], [-12.05, -1.55, 9.07], [-14.08, -5.15, 9.02], [-12.07, -11.18, 9.61], [-14.08, -8.05, 10.2], [-2.0, -1.14, 10.81], [-12.06, -4.76, 10.81], [-14.07, -10.43, 11.5], [-12.06, -7.06, 12.09], [-2.01, -3.83, 13.41], [-12.06, -0.46, 14.05], [-14.08, -6.16, 14.65], [-12.06, -9.83, 14.8], [-12.06, -2.9, 15.33], [-12.06, -12.61, 15.9], [-12.06, -5.69, 16.44], [-14.08, -9.36, 16.59], [-2.01, -2.17, 17.18], [-14.08, -11.69, 17.83], [-12.06, -8.46, 19.09], [-14.08, -5.09, 19.74], [-12.06, -10.79, 20.33], [-12.06, -1.57, 20.48], [-14.08, -7.53, 21.01], [-12.06, -4.36, 21.59], [-14.08, -10.32, 22.12], [-2.01, -1.1, 22.27], [-12.06, -6.8, 22.86], [-2.01, -3.43, 23.51], [-12.09, -0.12, 24.6], [-12.0, -9.72, 25.28], [-12.04, -2.41, 25.92], [-14.2, -6.07, 26.31], [-12.11, -12.11, 26.63], [-14.18, -8.9, 27.15], [-2.07, -1.94, 27.69], [-12.17, -4.94, 27.58], [-14.16, -11.5, 28.39], [-11.77, -6.29, 29.84], [-10.05, -12.17, 7.76], [-8.04, -8.79, 8.32], [-8.03, -1.55, 9.07], [-10.06, -5.15, 9.02], [-8.04, -11.18, 9.61], [-10.06, -8.05, 10.2], [-10.04, -1.14, 10.81], [-8.04, -4.76, 10.81], [-10.05, -10.43, 11.5], [-8.04, -7.06, 12.09], [-10.05, -3.83, 13.41], [-8.04, -0.46, 14.05], [-10.05, -6.16, 14.65], [-8.04, -9.83, 14.8], [-8.04, -2.9, 15.33], [-8.04, -12.61, 15.9], [-8.04, -5.69, 16.44], [-10.05, -9.36, 16.59], [-10.05, -2.17, 17.18], [-10.05, -11.69, 17.83], [-8.04, -8.46, 19.09], [-10.05, -5.09, 19.74], [-8.04, -10.79, 20.33], [-8.04, -1.57, 20.48], [-10.05, -7.53, 21.01], [-8.04, -4.36, 21.59], [-10.05, -10.32, 22.12], [-10.05, -1.1, 22.27], [-8.04, -6.8, 22.86], [-10.05, -3.43, 23.51], [-8.06, -0.2, 24.73], [-8.25, -9.52, 25.54], [-8.06, -2.52, 26.02], [-10.09, -6.04, 26.28], [-8.13, -12.21, 26.67], [-10.18, -9.05, 27.3], [-10.05, -1.98, 27.78], [-8.36, -5.78, 28.36], [-10.07, -11.53, 28.5], [-8.13, -8.29, 29.26], [-6.03, -12.17, 7.76], [-16.08, -8.79, 8.32], [-4.01, -1.55, 9.07], [-6.04, -5.15, 9.02], [-16.09, -11.18, 9.61], [-6.04, -8.05, 10.2], [-6.02, -1.14, 10.81], [-4.02, -4.76, 10.81], [-6.03, -10.43, 11.5], [-4.02, -7.06, 12.09], [-6.03, -3.83, 13.41], [-4.02, -0.46, 14.05], [-6.03, -6.16, 14.65], [-16.09, -9.83, 14.8], [-4.02, -2.9, 15.33], [-16.09, -12.61, 15.9], [-4.02, -5.69, 16.44], [-6.03, -9.36, 16.59], [-6.03, -2.17, 17.18], [-6.03, -11.69, 17.83], [-4.02, -8.46, 19.09], [-6.03, -5.09, 19.74], [-16.09, -10.79, 20.33], [-4.02, -1.57, 20.48], [-6.03, -7.53, 21.01], [-4.02, -4.36, 21.59], [-6.03, -10.32, 22.12], [-6.03, -1.1, 22.27], [-4.02, -6.8, 22.86], [-6.03, -3.43, 23.51], [-4.04, -0.24, 24.7], [-16.01, -9.61, 25.35], [-4.1, -2.54, 25.95], [-6.18, -5.83, 26.79], [-16.0, -12.11, 26.49], [-6.32, -8.93, 27.39], [-6.07, -1.99, 27.79], [-4.24, -5.77, 28.65], [-6.13, -11.38, 28.53], [-15.9, -8.31, 29.22], [-7.37, -8.27, 55.4], [-5.82, -9.91, 56.24], [-10.14, -9.87, 53.46], [-4.58, -9.61, 54.14], [-9.02, -7.35, 53.86], [-8.82, -12.11, 54.3], [-6.12, -9.68, 52.07], [-7.73, -11.73, 52.0], [-7.48, -7.53, 51.8], [-12.25, -9.6, 51.66], [-4.57, -9.63, 49.72], [-10.6, -9.64, 49.72], [-8.98, -11.61, 49.72], [-8.98, -7.66, 49.72], [-12.22, -9.62, 47.75], [-7.59, -7.47, 47.58], [-7.58, -11.76, 47.57], [-6.19, -9.62, 47.41], [-10.6, -9.63, 45.43], [-4.57, -9.64, 45.43], [-8.98, -7.31, 45.43], [-8.98, -11.96, 45.43], [-6.19, -9.62, 43.46], [-7.59, -11.77, 43.29], [-7.58, -7.47, 43.29], [-12.22, -9.62, 43.12], [-4.57, -9.63, 41.14], [-10.6, -9.64, 41.14], [-8.98, -11.61, 41.14], [-8.98, -7.66, 41.14], [-12.22, -9.62, 39.17], [-7.59, -7.47, 39.0], [-7.58, -11.76, 39.0], [-6.19, -9.62, 38.83], [-10.6, -9.63, 36.86], [-4.57, -9.64, 36.86], [-8.98, -7.31, 36.85], [-8.98, -11.96, 36.86], [-6.2, -9.66, 34.88], [-7.57, -11.85, 34.7], [-7.61, -7.51, 34.7], [-12.24, -9.74, 34.62], [-10.8, -5.32, 32.39], [-10.66, -9.59, 32.61], [-8.92, -11.56, 32.51], [-9.1, -7.62, 32.64], [-12.28, -9.91, 30.75], [-13.72, -7.77, 30.52], [-13.4, -12.56, 55.4], [-5.82, -1.32, 56.24], [-10.14, -1.28, 53.46], [-4.58, -1.02, 54.14], [-15.05, -11.64, 53.86], [-8.82, -3.52, 54.3], [-6.12, -1.09, 52.07], [-7.73, -3.14, 52.0], [-13.51, -11.83, 51.8], [-12.25, -1.02, 51.66], [-4.57, -1.04, 49.72], [-10.6, -1.05, 49.72], [-8.98, -3.02, 49.72], [-15.02, -11.96, 49.72], [-12.22, -1.03, 47.75], [-13.62, -11.77, 47.58], [-7.58, -3.18, 47.57], [-6.19, -1.03, 47.41], [-10.6, -1.04, 45.43], [-4.57, -1.05, 45.43], [-15.01, -11.61, 45.43], [-8.98, -3.37, 45.43], [-6.19, -1.03, 43.46], [-7.59, -3.18, 43.29], [-13.61, -11.76, 43.29], [-12.22, -1.03, 43.12], [-4.57, -1.04, 41.14], [-10.6, -1.05, 41.14], [-8.98, -3.02, 41.14], [-15.02, -11.96, 41.14], [-12.22, -1.03, 39.17], [-13.62, -11.77, 39.0], [-7.58, -3.18, 39.0], [-6.19, -1.03, 38.83], [-10.6, -1.04, 36.86], [-4.57, -1.05, 36.86], [-15.01, -11.61, 36.85], [-8.98, -3.37, 36.86], [-6.21, -1.05, 34.86], [-7.63, -3.22, 34.64], [-13.79, -11.8, 34.57], [-12.17, -1.1, 34.56], [-16.17, -9.77, 33.04], [-10.64, -1.12, 32.5], [-8.97, -3.12, 32.4], [-14.95, -12.12, 32.28], [-12.29, -1.53, 30.69], [-7.41, -12.16, 30.59], [-13.4, -3.97, 55.4], [-11.85, -5.62, 56.24], [-4.11, -5.58, 53.46], [-10.62, -5.32, 54.14], [-2.98, -3.05, 53.86], [-14.85, -7.81, 54.3], [-12.16, -5.39, 52.07], [-13.76, -7.44, 52.0], [-13.51, -3.24, 51.8], [-6.22, -5.31, 51.66], [-10.6, -5.34, 49.72], [-4.57, -5.34, 49.72], [-15.01, -7.31, 49.72], [-2.95, -3.37, 49.72], [-6.19, -5.32, 47.75], [-1.56, -3.18, 47.58], [-13.61, -7.47, 47.57], [-12.22, -5.32, 47.41], [-4.57, -5.34, 45.43], [-10.6, -5.34, 45.43], [-2.95, -3.02, 45.43], [-15.02, -7.66, 45.43], [-12.22, -5.32, 43.46], [-13.62, -7.47, 43.29], [-1.55, -3.18, 43.29], [-6.19, -5.32, 43.12], [-10.6, -5.34, 41.14], [-4.57, -5.34, 41.14], [-15.01, -7.31, 41.14], [-2.95, -3.37, 41.14], [-6.19, -5.32, 39.17], [-1.56, -3.18, 39.0], [-13.61, -7.47, 39.0], [-12.22, -5.32, 38.83], [-4.57, -5.34, 36.86], [-10.6, -5.34, 36.86], [-2.95, -3.02, 36.85], [-15.02, -7.66, 36.86], [-12.23, -5.29, 34.87], [-13.46, -7.51, 34.84], [-1.66, -3.15, 34.61], [-6.22, -5.35, 34.61], [-4.06, -1.14, 33.1], [-4.47, -5.31, 32.76], [-14.91, -7.29, 32.76], [-2.79, -3.46, 32.3], [-6.04, -5.81, 30.83], [-8.01, -4.31, 30.32]], "largest_force_eV_per_A": 0.021}, "notes_on_the_results": {"warnings": ["Cu₂CdSiTe₄'s bare levels, and so the dipole, are those of its partly filled plane, and may be far from a real surface's. So may the line-up, where the crystals hardly bond.", "The joined cell has rearranged, moving an atom of Te in As₂Te₃ by 1.9 Å and an atom of Cu in Cu₂CdSiTe₄ by 1.2 Å, and another search could end elsewhere.", "The crystals have begun to react or mix, and the values include that. These atoms have lost at least half of their shortest bonds to their own crystal, and are bonded to the other: 1 Te of As₂Te₃ (from As to Cu)."]}, "run_times": ["structure search with the learned potential PET-MAD and D3 (264 atoms): 527 s on 16 vCPUs (AMD EPYC).", "r²SCAN+rVV10 potentials and edges of a bulk crystal in our DFT code, 2 runs (8 to 10 atoms): 6 to 8 s each on 16 vCPUs (AMD EPYC).", "HSE06 band edges of a bulk crystal in our DFT code, 2 runs (8 to 10 atoms): 15 to 19 s each on 16 vCPUs (AMD EPYC).", "r²SCAN+rVV10 relaxation of a slab in our DFT code (264 atoms): 1,806 s on 60 vCPUs (Intel Xeon).", "r²SCAN+rVV10 single point of a slab in our DFT code (264 atoms): 247 s on 60 vCPUs (Intel Xeon).", "r²SCAN+rVV10 relaxation of a slab in our DFT code, 2 runs (120 to 144 atoms): 444 to 625 s each on 16 vCPUs (Intel Xeon).", "r²SCAN+rVV10 single point of a slab in our DFT code, 2 runs (120 to 144 atoms): 159 to 252 s each on 16 vCPUs (Intel Xeon).", "r²SCAN+rVV10 relaxation of a slab in our DFT code, with no result as it stopped with an error, 2 runs: 343 to 523 s each on 16 vCPUs (Intel Xeon).", "r²SCAN+rVV10 single point of a slab in our DFT code, with no result as it stopped with an error, 2 runs: 224 to 442 s each on 16 vCPUs (AMD EPYC, Intel Xeon)."]}